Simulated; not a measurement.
{"reaction": "Ni(dmap)2 + Si2H6 → Ni(SiH3)(dmap) + SiH3OCH(CH2N(CH3)2)(CH3)", "what": "Silylation in the gas: dmap on Ni changes places with SiH3 on the Si of Si2H6.", "abbreviations": {"dmap": "1-dimethylamino-2-propoxide, C5H12NO"}, "about": "One reaction of two uncharged molecules in the gas. The first is a precursor for atomic layer or chemical vapour deposition, a fragment of one or the product of its earlier exchanges, and the other a co-reactant, etchant, by-product or radical that it may meet. Such reactions run where doses overlap, and are only analogues of those on a surface. The reaction was listed by rule, so the same pair may react faster in another way, and its molecules may never have been made. Each is taken as a monomer, though some, such as BH3 and many of Al's, dimerise. Formulas show which atoms are joined, and no multiple bonds.", "method": {"program": "PySCF 2.15.1, in Gaussian basis sets with density fitting. Elements beyond Kr have scalar-relativistic core potentials, and lighter ones no relativity.", "search": "The learned potential OrbMol-v2 searched each molecule's shapes, conformers and spins. It sought the path from random guesses with the bonds half made, and by drawing the free molecules together, and followed each saddle down on both sides. Isomers of one complex are taken to interconvert freely.", "structures": "The lowest few forms of each molecule and the lowest path's saddles were relaxed in ωB97X-D3(BJ), in def2-TZVP with def2-SVP on C and H. So were that path's intermediates, and the reactants' complex and the deepest one where the potential binds them by over 34 kJ/mol, in one whole spin. That functional also gave the harmonic vibrations (by finite differences), the dipoles, the Mayer bond orders and the Hirshfeld charges, whose free atoms are spherical, spin-restricted Hartree–Fock ones. A structure that is marked as repeated is ωB97X-V's instead, as are its vibrations.", "energies": "Single points on those structures in def2-TZVPD, with no counterpoise correction. ωB97M-V is the main method, and each molecule has the spin that is lowest in it. Open shells are unrestricted, and so is a singlet saddle, pair's complex or molecule with a partly filled d shell, where ωB97X-D3(BJ) finds that lower. Those states were tested for stability only in that functional, from which the others start. The d⁰ molecules of Cr, Ru and Os were tested too, unless a doubt says otherwise, but are taken as open shells only where all four functionals prefer that by 8 kJ/mol or more, since exact exchange favours it. Other singlet molecules are restricted and untested. r²SCAN has no exact exchange, and usually puts barriers too low. Spin–orbit coupling is left out, but for the levels of free O, OH and halogen atoms, which are from separate first-order PBE0 runs in our DFT code.", "thermal_terms": "Ideal gases at 1 bar, of rigid rotors with unscaled harmonic vibrations, each in one conformer. The entropy of modes under about 100 cm⁻¹ is damped by Grimme's formula. All the methods share these terms.", "rates": "Transition-state theory from the free reactants over each saddle, with Eckart's tunnelling. That is in series with their meeting, as hard spheres 5 Å across, and with the products' parting, by detailed balance with such a meeting (or for a single product, with its falling apart at kT/h). They're forward rates, in the limit of high pressure, with any complex in a steady state. An error of 10 kJ/mol changes one eightfold at 300 °C. The shared entropies' error can be tenfold too, and isn't in the spread."}, "known_errors": ["Against measurements on small molecules, ωB97M-V missed three of our five marks. Its reaction enthalpies are off by 7 kJ/mol on average (8%) in 27 cases with no transition metal, which passed, and by 20 (24%) in 14 with one, which missed. Its 16 rates of abstraction are off threefold on average, which passed. Its 12 other rates are off twentyfold, and their changes between like cases by 106%, which missed. The worst are its only two of transition metals: Ti(NMe2)4 with NH3 is ten million times too slow, for no known reason, and Fe(CO)4 with H2, which changes spin, 20,000 times too fast. Its 20 activation energies are off by 7 kJ/mol (42%), which missed. In that order CCSD(T), which lacks that Ti case, is off by 6%, 16%, elevenfold, eightfold and 21%. Four more cases have no calculated rate. Nearly all the rates are of silanes and germanes, and none is of Mo, W, Ru, Rh or Ir, nor of an exchange between centres, a silylation, an addition to an oxo or a transfer of O.", "In 47 random cases with a rate, most of them small, a separate search from other random starts gave one over ten times higher in 1 (2%), by 300,000 times, and over ten times lower in 2.", "DFT refines only the potential's lowest saddle for a stage, unless that fails. "], "molecules": {"Ni(dmap)2": {"spin": "singlet", "other_spins_over_it_kJ_mol": {"triplet": {"ωB97M-V": 12.9, "PW6B95-D3(BJ)": 12.9, "PBE0-D3(BJ)": 5.3, "r²SCAN-D4": 21.1}}, "reacting_bonds": ["Ni–O 1.84 Å, order 0.71; summed over that group's 2 donor atoms, 1.19"], "charges_e": ["Ni +0.17"], "dipole_D": 0.41, "symmetry_number": 2}, "Si2H6": {"spin": "singlet", "reacting_bonds": ["Si–Si 2.33 Å, order 0.95"], "charges_e": ["Si +0.20"], "dipole_D": 0.0, "symmetry_number": 6}, "Ni(SiH3)(dmap)": {"spin": "triplet", "other_spins_over_it_kJ_mol": {"singlet, as one determinant that mixes spins (⟨S²⟩ is 0.63 in ωB97M-V), so the pure spin's gap can be twice this": {"ωB97M-V": 33.6, "PW6B95-D3(BJ)": 30.0, "PBE0-D3(BJ)": 35.4, "r²SCAN-D4": 32.9}}, "reacting_bonds": ["Ni–Si 2.36 Å, order 0.93"], "charges_e": ["Ni +0.25"], "dipole_D": 5.33, "symmetry_number": 1}, "SiH3OCH(CH2N(CH3)2)(CH3)": {"spin": "singlet", "reacting_bonds": ["Si–O 1.66 Å, order 1.09; summed over that group's 2 donor atoms, 1.21"], "charges_e": ["Si +0.32"], "dipole_D": 3.66, "symmetry_number": 1}}, "reaction_enthalpy_at_298_K_kJ_mol": {"ωB97M-V": 48.1, "PW6B95-D3(BJ)": 50.1, "PBE0-D3(BJ)": 45.1, "r²SCAN-D4": 64.5, "range": "19.4 kJ/mol, 37% of their mean size", "signs": "agree"}, "of_which_zero_point_kJ_mol": -1.2, "reaction_entropy_at_298_K_J_mol_K": 75.8, "ωB97M-V_reaction_free_energy_at_1_bar_kJ_mol": {"100 °C": 20.3, "200 °C": 13.5, "300 °C": 6.9, "400 °C": 0.4}, "paths": [{"whole_spin": "singlet", "tries": 224, "path": "The lowest found. A lower one may exist.", "stages": [{"saddle_between": "the reactants' complex and the products' complex, by descents on the potential, whose saddle is like this one", "imaginary_mode_cm-1": "112i", "enthalpy_over_the_free_reactants_at_298_K_kJ_mol": {"ωB97M-V": 59.3, "PW6B95-D3(BJ)": 46.9, "PBE0-D3(BJ)": 52.3, "r²SCAN-D4": 60.7, "range": "13.8 kJ/mol, 25% of their mean size", "signs": "agree"}, "of_which_zero_point_kJ_mol": 9.5, "entropy_at_298_K_J_mol_K": -189.8, "parting": ["Ni–O 1.93 Å, order 0.47; summed over that group's 2 donor atoms, 0.83", "Si–Si 2.47 Å, order 0.76"], "forming": ["Ni–Si 2.57 Å, order 0.34", "Si–O 1.89 Å, order 0.55"], "other_bonds_between_the_two": ["Ni–Si 2.64 Å, order 0.22"], "charge_on_the_first_reactants_atoms_e": 0.25, "spin_on_them": 0.11, "structure_Å": "Ni 0.00 0.00 0.00; C -0.44 0.26 -4.12; H 0.14 0.84 -4.86; H -1.47 0.64 -4.10; H -0.47 -0.79 -4.44; C 0.18 0.36 -2.73; H 1.22 -0.03 -2.77; O -0.58 -0.40 -1.80; C 0.21 1.79 -2.21; H -0.83 2.16 -2.20; H 0.81 2.46 -2.86; N 0.72 1.80 -0.83; C 2.19 1.85 -0.79; H 2.52 1.70 0.25; H 2.61 1.05 -1.41; H 2.56 2.83 -1.17; C 0.18 2.92 -0.06; H -0.92 2.87 -0.05; H 0.54 2.84 0.97; H 0.48 3.89 -0.49; C 0.19 1.18 3.86; H -0.04 2.21 3.53; H 1.26 1.14 4.13; H -0.40 0.95 4.76; C -0.09 0.19 2.73; H 0.12 -0.83 3.13; O 0.72 0.47 1.63; C -1.55 0.25 2.29; H -1.78 1.29 2.00; H -2.26 -0.05 3.09; N -1.72 -0.60 1.09; C -1.77 -2.02 1.50; H -0.81 -2.32 1.95; H -2.58 -2.19 2.22; H -1.94 -2.65 0.61; C -2.94 -0.26 0.36; H -3.85 -0.42 0.98; H -2.91 0.80 0.06; H -3.01 -0.87 -0.55; Si 1.84 -1.79 0.05; H 2.63 -2.72 -0.81; H 1.56 -2.49 1.34; H 2.78 -0.67 0.32; Si -0.07 -2.19 -1.46; H -1.54 -2.44 -1.39; H 0.32 -3.54 -0.86; H 0.56 -2.35 -2.80"}]}, {"whole_spin": "triplet", "tries": 248, "path": "The lowest found. A lower one may exist.", "stages": [{"saddle_between": "an intermediate with both the old and the new bonds and the products' complex, by descents in DFT", "imaginary_mode_cm-1": "238i", "enthalpy_over_the_free_reactants_at_298_K_kJ_mol": {"ωB97M-V": 17.8, "PW6B95-D3(BJ)": 8.7, "PBE0-D3(BJ)": 12.2, "r²SCAN-D4": 27.4, "range": "18.7 kJ/mol, 113% of their mean size", "signs": "agree"}, "of_which_zero_point_kJ_mol": 8.4, "entropy_at_298_K_J_mol_K": -177.1, "parting": ["Ni–O 2.01 Å, order 0.35; summed over that group's 2 donor atoms, 0.66", "Si–Si 2.60 Å, order 0.61"], "forming": ["Ni–Si 2.43 Å, order 0.52", "Si–O 1.78 Å, order 0.72"], "other_bonds_between_the_two": ["Ni–Si 2.79 Å, order 0.19"], "charge_on_the_first_reactants_atoms_e": 0.22, "spin_on_them": 1.9, "structure_Å": "Ni 0.00 0.00 0.00; C -2.45 0.72 -2.96; H -2.60 1.57 -3.65; H -3.00 0.94 -2.03; H -2.88 -0.18 -3.42; C -0.98 0.51 -2.66; H -0.46 0.23 -3.60; O -0.83 -0.57 -1.74; C -0.34 1.78 -2.08; H -1.02 2.23 -1.34; H -0.16 2.51 -2.89; N 0.91 1.47 -1.36; C 1.96 1.04 -2.29; H 2.88 0.81 -1.73; H 1.66 0.14 -2.84; H 2.19 1.83 -3.03; C 1.39 2.65 -0.62; H 0.61 2.96 0.09; H 2.29 2.38 -0.06; H 1.63 3.48 -1.31; C -2.95 2.27 1.50; H -3.28 2.23 0.45; H -2.57 3.28 1.70; H -3.83 2.09 2.15; C -1.85 1.24 1.74; H -1.56 1.32 2.81; O -0.74 1.48 0.93; C -2.37 -0.18 1.48; H -2.89 -0.19 0.52; H -3.08 -0.51 2.27; N -1.24 -1.12 1.38; C -0.54 -1.26 2.66; H -0.08 -0.30 2.94; H -1.23 -1.57 3.46; H 0.26 -2.01 2.56; C -1.74 -2.43 0.95; H -2.45 -2.85 1.69; H -2.24 -2.34 -0.02; H -0.89 -3.13 0.83; Si 1.87 -1.55 0.04; H 3.15 -1.36 -0.68; H 1.78 -2.96 0.50; H 2.07 -0.74 1.31; Si 0.29 -1.93 -1.99; H -0.61 -3.03 -1.60; H 1.63 -2.66 -1.99; H 0.30 -1.68 -3.48"}]}], "rates": {"whole_spin": "triplet", "°C": [100, 200, 300, 400], "log10_rate_constant_cm3_per_molecule_and_s": {"ωB97M-V": [-18.2, -17.5, -17.0, -16.6], "PW6B95-D3(BJ)": [-16.9, -16.5, -16.2, -15.9], "PBE0-D3(BJ)": [-17.4, -16.9, -16.5, -16.2], "r²SCAN-D4": [-19.5, -18.5, -17.9, -17.4], "range": [2.6, 2.0, 1.7, 1.5]}, "ωB97M-V_log10_chance_per_collision": [-8.7, -8.0, -7.6, -7.2], "ωB97M-V_limited_at_300_°C_by": "a saddle", "ωB97M-V_tunnelling_factor_at_the_highest_saddle": [1.0, 1.0, 1.0, 1.0]}, "doubts": ["Some of these results are doubtful; see the notes after them."], "notes_on_the_results": {"doubts": ["The singlet saddle mixes spins (⟨S²⟩ is 0.54 in ωB97M-V, for 0), so one determinant describes it poorly, and nothing was projected out.", "A complex mixes spins (⟨S²⟩ is 0.21 in ωB97M-V, for 0), so one determinant describes it poorly, and nothing was projected out.", "In DFT the triplet path stops at an intermediate, and the rest of the way wasn't followed, so a higher saddle may have been missed.", "The rate is the triplet path's, which the reactants in their lowest spins can reach only by a change of spin. That crossing wasn't calculated, and can make it far slower.", "The singlet path, which the reactants enter with no crossing, gives a log10 rate constant of -21.4 at 300 °C in ωB97M-V, which is what would remain if they never crossed on the way in."]}, "run_times": ["search over shapes, conformers and spins, with the learned potential OrbMol-v2 (39 atoms): 266 s on 16 vCPUs (AMD EPYC).", "ωB97X-D3(BJ) relaxations and vibrations, and single points in four functionals, in PySCF (39 atoms): 8,293 s on 32 vCPUs (AMD EPYC).", "search over shapes, conformers and spins, with the learned potential OrbMol-v2, 3 runs (8 to 24 atoms): 16 to 151 s each on 4 vCPUs (AMD EPYC, Intel Xeon).", "ωB97X-D3(BJ) relaxations and vibrations, and single points in four functionals, in PySCF (8 atoms): 60 s on 4 vCPUs (AMD EPYC).", "ωB97X-D3(BJ) relaxations and vibrations, and single points in four functionals, in PySCF, 2 runs (23 to 24 atoms): 1,420 to 12,490 s each on 8 vCPUs (AMD EPYC, Intel Xeon).", "search for a reaction's path, with the learned potential OrbMol-v2, 2 runs (47 atoms): 3,347 to 4,835 s each on 16 vCPUs (AMD EPYC, Intel Xeon).", "ωB97X-D3(BJ) saddle search and vibrations, and single points in four functionals, in PySCF, 2 runs (47 atoms): 30,787 to 35,093 s each on 32 vCPUs (AMD EPYC, Intel Xeon).", "ωB97X-D3(BJ) relaxation of a complex, its vibrations, and single points in four functionals, in PySCF (47 atoms): 46,467 s on 32 vCPUs (AMD EPYC).", "ωB97X-V relaxation of a complex, its vibrations, and single points in four functionals, in PySCF (47 atoms): 47,661 s on 32 vCPUs (Intel Xeon).", "search for a reaction's path, with the learned potential OrbMol-v2, 2 runs (47 atoms): 2,890 to 3,447 s each on 32 vCPUs (AMD EPYC)."]}